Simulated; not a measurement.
{"series": "Wet etching by water, helped by NH₄⁺, with 3 further water molecules: Si–NH₂, with NH₂ or OH on the centre", "what_changes": "the number of OH groups on the centre", "about": "These values are gathered from the members' own records, and the series may have further members that aren't given here. A pair of members is compared in the methods that have both. The methods disagree on it if two put it in opposite orders, each by more than any stated margin, and it's otherwise too close to tell if one is within that margin. Signs are counted likewise. A percentage is null where the mean size is within the margin. Agreement between methods doesn't show that they're right.", "quantities": [{"quantity": "the free-energy barrier at 25 °C, in kJ/mol, as the largest rise from the separate reactants, their complex or an intermediate", "methods_and_checks": ["Each cluster is a free molecule, whose name gives the bond that breaks after a dash, or as atoms 1 and 2 of its SMILES, and one step's rate isn't a film's etch rate. The functionals' values are def2-TZVPD single points by PySCF 2.15.1, in SMD water unless another continuum is named, on B3LYP-D4's structures, which a learned potential proposed, and with B3LYP-D4's vibrations. Any CCSD(T) is Psi4 1.11's DLPNO, with MP2's correction to the basis limit and ωB97M-V's solvation. The separate reactants are the cluster alone, and the etchant with its waters, each at 1 mol/L but for water, which is pure. Every method's barrier is along the path whose top is the lowest found by ωB97M-V, though it may start from a minimum beside that path, and every method's highest free energy is on that same path, which needn't be the lowest by the other methods. These calculations missed their check against measurements. ωB97M-V's barriers are 13 kJ/mol (17%) off on average for molecules in water, and order 49 of 53 clearly different pairs rightly, but its differences are about as far off as the measured ones are large. Against films' etch rates it's 27 kJ/mol (30%) off for Si, Ge and their compounds, and 44 (54%) too low for metals' oxides. It orders only 24 of 35 clear pairs of films rightly, and wrongly makes nitride faster than silica in dilute HF, and Ge slower than Si in H₂O₂.", "Water's own path also runs in such a bath, so a barrier above water's doesn't mean that this etchant slows the step."], "members": [{"member": "Si(NH₂)₃–NH₂", "note": "Associative.", "ωB97M-V": 49.8, "PBE0-D3(BJ)": 41.6, "r²SCAN-D4": 36.1, "LC-ωPBE-D3(BJ)": 50.1, "ωB97M-V in C-PCM": 57.8}, {"member": "Si(OH)₃–NH₂", "note": "Associative. Its record lists a doubt.", "ωB97M-V": 46.2, "PBE0-D3(BJ)": 37.1, "r²SCAN-D4": 23.3, "LC-ωPBE-D3(BJ)": 44.9, "CCSD(T)": 54.7, "ωB97M-V in C-PCM": 48.6}], "agreement": {"margin": 4.0, "all methods": {"on_each_member's_sign": {"agree": 2, "disagree": 0}, "on_each_pair's_order": {"agree": 0, "disagree": 0, "too_close_to_tell": 1}}, "PBE0-D3(BJ) against ωB97M-V": {"on_each_member's_sign": {"agree": 2, "disagree": 0}, "on_each_pair's_order": {"agree": 0, "disagree": 0, "too_close_to_tell": 1}, "mean_difference": -8.65, "mean_absolute_difference_as_percent_of_the_mean_size": 18.0, "mean_absolute_difference_in_changes_between_members_as_percent_of_their_mean_size": null}, "r²SCAN-D4 against ωB97M-V": {"on_each_member's_sign": {"agree": 2, "disagree": 0}, "on_each_pair's_order": {"agree": 0, "disagree": 0, "too_close_to_tell": 1}, "mean_difference": -18.3, "mean_absolute_difference_as_percent_of_the_mean_size": 38.1, "mean_absolute_difference_in_changes_between_members_as_percent_of_their_mean_size": null}, "LC-ωPBE-D3(BJ) against ωB97M-V": {"on_each_member's_sign": {"agree": 2, "disagree": 0}, "on_each_pair's_order": {"agree": 0, "disagree": 0, "too_close_to_tell": 1}, "mean_difference": -0.5, "mean_absolute_difference_as_percent_of_the_mean_size": 1.7, "mean_absolute_difference_in_changes_between_members_as_percent_of_their_mean_size": null}, "ωB97M-V in C-PCM against ωB97M-V": {"on_each_member's_sign": {"agree": 2, "disagree": 0}, "on_each_pair's_order": {"agree": 0, "disagree": 0, "too_close_to_tell": 1}, "mean_difference": 5.2, "mean_absolute_difference_as_percent_of_the_mean_size": 10.8, "mean_absolute_difference_in_changes_between_members_as_percent_of_their_mean_size": null}}}, {"quantity": "the path's highest free energy above the separate reactants at 25 °C, in kJ/mol", "methods_and_checks": ["Each cluster is a free molecule, whose name gives the bond that breaks after a dash, or as atoms 1 and 2 of its SMILES, and one step's rate isn't a film's etch rate. The functionals' values are def2-TZVPD single points by PySCF 2.15.1, in SMD water unless another continuum is named, on B3LYP-D4's structures, which a learned potential proposed, and with B3LYP-D4's vibrations. Any CCSD(T) is Psi4 1.11's DLPNO, with MP2's correction to the basis limit and ωB97M-V's solvation. The separate reactants are the cluster alone, and the etchant with its waters, each at 1 mol/L but for water, which is pure. Every method's barrier is along the path whose top is the lowest found by ωB97M-V, though it may start from a minimum beside that path, and every method's highest free energy is on that same path, which needn't be the lowest by the other methods. These calculations missed their check against measurements. ωB97M-V's barriers are 13 kJ/mol (17%) off on average for molecules in water, and order 49 of 53 clearly different pairs rightly, but its differences are about as far off as the measured ones are large. Against films' etch rates it's 27 kJ/mol (30%) off for Si, Ge and their compounds, and 44 (54%) too low for metals' oxides. It orders only 24 of 35 clear pairs of films rightly, and wrongly makes nitride faster than silica in dilute HF, and Ge slower than Si in H₂O₂.", "Water's own path also runs in such a bath, so a barrier above water's doesn't mean that this etchant slows the step."], "members": [{"member": "Si(NH₂)₃–NH₂", "ωB97M-V": 49.8, "PBE0-D3(BJ)": 41.6, "r²SCAN-D4": 36.0, "LC-ωPBE-D3(BJ)": 50.1, "ωB97M-V in C-PCM": 57.8}, {"member": "Si(OH)₃–NH₂", "ωB97M-V": 46.2, "PBE0-D3(BJ)": 37.1, "r²SCAN-D4": 23.3, "LC-ωPBE-D3(BJ)": 44.9, "CCSD(T)": 54.7, "ωB97M-V in C-PCM": 48.6}], "agreement": {"margin": 4.0, "all methods": {"on_each_member's_sign": {"agree": 2, "disagree": 0}, "on_each_pair's_order": {"agree": 0, "disagree": 0, "too_close_to_tell": 1}}, "PBE0-D3(BJ) against ωB97M-V": {"on_each_member's_sign": {"agree": 2, "disagree": 0}, "on_each_pair's_order": {"agree": 0, "disagree": 0, "too_close_to_tell": 1}, "mean_difference": -8.65, "mean_absolute_difference_as_percent_of_the_mean_size": 18.0, "mean_absolute_difference_in_changes_between_members_as_percent_of_their_mean_size": null}, "r²SCAN-D4 against ωB97M-V": {"on_each_member's_sign": {"agree": 2, "disagree": 0}, "on_each_pair's_order": {"agree": 0, "disagree": 0, "too_close_to_tell": 1}, "mean_difference": -18.4, "mean_absolute_difference_as_percent_of_the_mean_size": 38.2, "mean_absolute_difference_in_changes_between_members_as_percent_of_their_mean_size": null}, "LC-ωPBE-D3(BJ) against ωB97M-V": {"on_each_member's_sign": {"agree": 2, "disagree": 0}, "on_each_pair's_order": {"agree": 0, "disagree": 0, "too_close_to_tell": 1}, "mean_difference": -0.5, "mean_absolute_difference_as_percent_of_the_mean_size": 1.7, "mean_absolute_difference_in_changes_between_members_as_percent_of_their_mean_size": null}, "ωB97M-V in C-PCM against ωB97M-V": {"on_each_member's_sign": {"agree": 2, "disagree": 0}, "on_each_pair's_order": {"agree": 0, "disagree": 0, "too_close_to_tell": 1}, "mean_difference": 5.2, "mean_absolute_difference_as_percent_of_the_mean_size": 10.8, "mean_absolute_difference_in_changes_between_members_as_percent_of_their_mean_size": null}}}]}